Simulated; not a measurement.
{"formula": "BaAgB9O15", "space_group": "R3c", "property": "phonon spectrum", "method": {"name": "harmonic phonons by finite displacements in r²SCAN", "program": "The DFT code for the forces and phonopy 4.13 for the interpolation, with our own scripts for the force constants and sums", "known_error": "In our tests of r²SCAN on insulators without moments, the highest optical frequency at Γ, without any longitudinal shift, was typically 1.3% from the measured one (91 crystals) and the entropy at 298 K 1.2% (62), with nine in ten within about 6 and 4%, but one soft polar mode was 30% too low."}, "notes": ["The force constants are from frozen waves at 4 distinct wavevectors, on a superlattice that is at least 17 Å across.", "The LO–TO splitting is from Born charges and ε∞ found by perturbation theory with r²SCAN.", "The sums over the modes are given whether or not the crystal survives to each temperature, and leave out anharmonicity and thermal expansion.", "An instability between the calculated wavevectors could be missed, as could a weak one to a uniform strain.", "The Debye temperature is that of a Debye spectrum with the same mean frequency, and can lie far from the usual one, which rests on the sound waves.", "The dispersion's lines are in the reciprocal axes of the conventional cell, and run from Γ up to the wave that doubles the primitive cell. A point with * is interpolated, which is least sure for the lowest branches, and can make a real mode imaginary. At ζ = 0 the longitudinal modes have their shift for that direction. Only the lowest and the highest modes are listed, and … stands for the rest.", "Wavevectors q are in the reciprocal axes of the conventional cell.", "The remaining notes are on the crystal's structure and ground state.", "r²SCAN puts Cu's and Ag's filled d levels too high, so such a compound's gap is typically 0.8 to 1.5 eV too narrow, and can close."], "structure": {"cell": {"a": 11.238, "c": 17.462}, "sites": [["Ag", "6a", 0, 0, 0.009], ["Ba", "6a", 0, 0, 0.2153], ["B", "18b", 0.0539, 0.4504, 0.0374], ["B", "18b", 0.1075, 0.3351, 0.7636], ["B", "18b", 0.1188, 0.3804, 0.1528], ["O", "18b", 0.0082, 0.2522, 0.1481], ["O", "18b", 0.0866, 0.4097, 0.3804], ["O", "18b", 0.094, 0.5353, 0.976], ["O", "18b", 0.1507, 0.4744, 0.0936], ["O", "18b", 0.2041, 0.4272, 0.2143]], "relaxed_in": "r²SCAN", "starting_structure": "a guess, made by putting other elements into another crystal's structure, and relaxing or resizing it with learned potentials"}, "values": {"has_imaginary_modes": false, "highest_frequency_cm-1": 1528, "optical_frequencies_at_gamma_cm-1": [37, 40, 58, 58, 58, 66, 66, 66, 81, 88, 88, 97, 97, 102, 105, 105, 110, 114, 114, 127, 127, 131, 131, 131, 135, 148, 148, 162, 172, 183, 183, 198, 198, 201, 231, 245, 245, 248, 248, 317, 334, 334, 340, 340, 341, 350, 350, 355, 355, 357, 378, 395, 396, 396, 468, 468, 494, 501, 501, 510, 510, 514, 514, 521, 525, 525, 526, 526, 534, 587, 587, 594, 613, 613, 637, 653, 659, 659, 664, 664, 664, 680, 687, 687, 697, 713, 713, 725, 725, 728, 736, 760, 760, 766, 766, 766, 769, 769, 772, 813, 813, 845, 850, 850, 886, 922, 946, 946, 947, 953, 953, 957, 983, 983, 987, 997, 997, 1005, 1007, 1007, 1069, 1069, 1083, 1093, 1093, 1094, 1104, 1104, 1106, 1275, 1286, 1286, 1300, 1310, 1310, 1345, 1345, 1364, 1364, 1369, 1376, 1386, 1386, 1400, 1404, 1404, 1415, 1440, 1456, 1456, 1493, 1493, 1523], "frequencies_at_zone_boundary_cm-1": {"q = (0, 1/2, 1)": [31, 38, 40, 49, 54, 54, 66, 66, 69, 74, 75, 81, 82, 89, 89, 97, 99, 102, 108, 109, 116, 120, 120, 122, 131, 135, 145, 147, 160, 160, 165, 172, 185, 199, 220, 222, 227, 229, 257, 259, 278, 287, 294, 300, 312, 315, 338, 341, 345, 346, 351, 353, 354, 360, 382, 394, 411, 420, 444, 459, 499, 500, 502, 512, 514, 523, 526, 530, 535, 554, 563, 569, 578, 580, 594, 601, 640, 643, 650, 652, 662, 664, 665, 665, 678, 682, 686, 698, 704, 704, 708, 710, 721, 732, 738, 740, 768, 769, 769, 770, 771, 772, 828, 833, 875, 879, 895, 899, 903, 921, 942, 947, 950, 961, 969, 980, 981, 986, 988, 1000, 1018, 1047, 1053, 1062, 1067, 1072, 1088, 1092, 1094, 1100, 1103, 1105, 1278, 1282, 1292, 1304, 1307, 1311, 1347, 1347, 1353, 1355, 1382, 1387, 1393, 1397, 1401, 1408, 1410, 1411, 1454, 1477, 1487, 1497, 1500, 1512], "q = (1/2, 0, 1/2)": [31, 31, 37, 37, 52, 52, 64, 64, 73, 73, 82, 82, 88, 88, 93, 93, 105, 105, 112, 112, 117, 117, 123, 123, 131, 131, 143, 143, 151, 151, 169, 169, 176, 176, 201, 201, 221, 221, 254, 254, 280, 280, 303, 303, 325, 325, 339, 339, 350, 350, 354, 354, 362, 362, 390, 390, 418, 418, 472, 472, 500, 500, 511, 511, 517, 517, 525, 525, 535, 535, 552, 552, 581, 581, 596, 596, 632, 632, 654, 654, 664, 664, 666, 666, 682, 682, 696, 696, 705, 705, 715, 715, 737, 737, 747, 747, 766, 766, 769, 769, 771, 771, 825, 825, 849, 849, 899, 899, 919, 919, 948, 948, 951, 951, 975, 975, 987, 987, 1002, 1002, 1007, 1007, 1053, 1053, 1077, 1077, 1090, 1090, 1102, 1102, 1109, 1109, 1279, 1279, 1297, 1297, 1317, 1317, 1350, 1350, 1354, 1354, 1385, 1385, 1389, 1389, 1407, 1407, 1412, 1412, 1460, 1460, 1484, 1484, 1512, 1512], "q = (0, 0, 3/2)": [36, 36, 58, 58, 58, 58, 66, 66, 77, 77, 77, 77, 79, 79, 97, 97, 97, 97, 116, 116, 118, 118, 118, 118, 135, 135, 135, 135, 173, 173, 176, 176, 176, 176, 225, 225, 271, 271, 271, 271, 291, 291, 303, 303, 303, 303, 303, 303, 346, 346, 348, 348, 348, 348, 394, 394, 422, 422, 422, 422, 496, 496, 510, 510, 510, 510, 542, 542, 542, 542, 551, 551, 617, 617, 625, 625, 625, 625, 656, 656, 656, 656, 663, 663, 675, 675, 684, 684, 684, 684, 717, 717, 717, 717, 728, 728, 771, 771, 771, 771, 772, 772, 874, 874, 881, 881, 881, 881, 923, 923, 923, 923, 960, 960, 977, 977, 977, 977, 991, 991, 1057, 1057, 1058, 1058, 1058, 1058, 1095, 1095, 1095, 1095, 1097, 1097, 1288, 1288, 1288, 1288, 1315, 1315, 1350, 1350, 1350, 1350, 1385, 1385, 1398, 1398, 1398, 1398, 1414, 1414, 1474, 1474, 1474, 1474, 1519, 1519]}, "dispersion_cm-1": {"(ζ, 0, 0)": {"ζ = 0": [0, 0, 0, 37, 41, 58, 58, 58, 66, 66, 66, 81, 88, 89, 97, 97, 102, 105, "…", 1456, 1489, 1493, 1497, 1523], "ζ = 3/4*": [31, 37, 44, 52, 57, 58, 61, 67, 71, 72, 78, 80, 82, 86, 90, "…", 1477, 1477, 1492, 1499, 1524], "ζ = 3/2": [31, 38, 40, 49, 54, 54, 66, 66, 69, 74, 75, 81, 82, 89, 89, "…", 1477, 1487, 1497, 1500, 1512]}, "(ζ, ζ, 0)": {"ζ = 0": [0, 0, 0, 37, 41, 58, 58, 58, 66, 66, 66, 81, 88, 89, 97, 97, 102, 105, "…", 1456, 1489, 1493, 1497, 1523], "ζ = 1/3*": [31, 32, 37, 53, 56, 57, 61, 66, 72, 73, 74, 78, 84, 88, 92, "…", 1472, 1487, 1499, 1502, 1510], "ζ = 1/2": [31, 38, 40, 49, 54, 54, 66, 66, 69, 74, 75, 81, 82, 89, 89, "…", 1477, 1487, 1497, 1500, 1512]}, "(0, 0, ζ)": {"ζ = 0": [0, 0, 0, 37, 47, 58, 58, 58, 66, 66, 81, 81, 88, 88, 97, 97, 103, 105, 105, 110, 114, 114, 127, 127, "…", 1440, 1456, 1456, 1488, 1493, 1493, 1523], "ζ = 3/4*": [32, 38, 38, 40, 63, 63, 65, 68, 69, 69, 79, 82, 82, 86, 96, 96, 104, 104, 111, 111, 115, 117, 117, "…", 1429, 1460, 1460, 1487, 1487, 1496, 1528], "ζ = 3/2": [36, 36, 58, 58, 58, 58, 66, 66, 77, 77, 77, 77, 79, 79, 97, 97, 97, 97, 116, 116, 118, 118, 118, 118, 135, 135, 135, 135, 173, 173, 176, 176, 176, 176, 225, 225, 271, 271, 271, 271, 291, 291, 303, 303, 303, 303, 303, 303, "…", 1385, 1385, 1398, 1398, 1398, 1398, 1414, 1414, 1474, 1474, 1474, 1474, 1519, 1519]}}, "density_of_states": {"bin_width_cm-1": 100, "percent_of_modes": [11, 11, 6, 8, 4, 8, 9, 9, 4, 8, 6, 2, 2, 7, 5, 1]}, "mean_frequency_cm-1": 654, "mean_frequency_by_element_cm-1": {"Ag": 78, "Ba": 83, "B": 910, "O": 577}, "debye_temperature_of_the_mean_frequency_K": 1254, "widest_gap_cm-1": 147, "branch_groups": [{"branches": 102, "range_cm-1": [0, 773], "kinetic_energy_percent": {"O": 66, "B": 23}}, {"branches": 30, "range_cm-1": [813, 1126], "kinetic_energy_percent": {"O": 53, "B": 47}}, {"branches": 6, "range_cm-1": [1273, 1330], "kinetic_energy_percent": {"B": 65, "O": 35}}, {"branches": 18, "range_cm-1": [1344, 1528], "kinetic_energy_percent": {"B": 73, "O": 27}}], "zero_point_energy_meV_per_atom": 121.6, "vibrational_free_energy_meV_per_atom": {"50 K": 121, "100 K": 120, "200 K": 112, "298 K": 100, "600 K": 36, "1000 K": -94}, "vibrational_entropy_J_per_K_mol_atoms": {"50 K": 1.8, "100 K": 4.7, "200 K": 9.8, "298 K": 14.3, "600 K": 25.7, "1000 K": 36.6}, "isochoric_heat_capacity_J_per_K_mol_atoms": {"50 K": 2.9, "100 K": 5.5, "200 K": 9.6, "298 K": 13.1, "600 K": 19.6, "1000 K": 22.6}, "isochoric_specific_heat_at_298_K_J_per_g_K": 0.583, "mean_on_site_force_constant_N_per_m": {"Ag": 56, "Ba": 70, "B": 633, "O": 451}, "rms_displacement_along_one_axis_at_298_K_Å": {"Ag": 0.159, "Ba": 0.114, "B": 0.102, "O": 0.119}, "rms_displacement_along_one_axis_at_0_K_Å": {"Ag": 0.052, "Ba": 0.042, "B": 0.055, "O": 0.061}, "rms_displacement_by_axis_at_298_K_Å": {"Ag": {"c": 0.22, "perpendicular to c": 0.117}, "Ba": {"c": 0.132, "perpendicular to c": 0.104}, "B": {"c": 0.092, "perpendicular to c": 0.106}, "O": {"c": 0.112, "perpendicular to c": 0.123}}}, "ground_state": {"method": "r²SCAN", "program": "dft", "energy_above_hull_meV_per_atom": 0, "magnetic_order": "none"}, "notes_on_the_results": {"notes": ["The optical frequencies at Γ are without the shift of the longitudinal modes, which takes none above the highest.", "The zone's boundary is listed only where a wave doubles the cell. The softest mode there has 70% of its kinetic energy on Ag and 20% on Ba, and moves the atoms mostly along c. Ag moves furthest."]}, "run_times": {"this_property": ["r²SCAN single point (52 atoms, 16 k-points): 41 s on 4 vCPUs (Intel Xeon).", "r²SCAN single point, 234 runs: from 13 s (52 atoms, 16 k-points) to 43 s (104 atoms, 8 k-points) on 16 vCPUs, summing to 86 min.", "r²SCAN DFPT permittivity and Born charges with their ground state (52 atoms, 3×3×3 k-mesh, further k-points of its own for the field's response): 37 s on 16 vCPUs (AMD EPYC).", "phonopy, phonon spectrum and thermal properties from given force constants (52 atoms): 11 s on 4 vCPUs (AMD EPYC).", "phonopy, phonon density of states from given force constants (52 atoms): 4 s on 4 vCPUs (AMD EPYC).", "phonopy, phonon dispersion from given force constants (52 atoms): 3 s on 4 vCPUs (AMD EPYC).", "Together these used 23 vCPU-hours."]}}